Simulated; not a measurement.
{"material": "P-6m2 InSe(0001) on Fd-3m C(110)", "family": "junctions of semiconductors and insulators", "design": {"substrate": "C", "film": "InSe P-6m2", "fit": 1}, "method": "One abrupt interface between two stoichiometric slabs in vacuum, at 0 K, with the film strained to the substrate. Indices are on the axes of each space group's standard setting. Each crystal was relaxed beforehand in r²SCAN+rVV10 in VASP. The learned potential PET-MAD ranked its faces and endings, and with D3 chose the arrangement, and but for magnetic metals and some other magnets set the film's thinning and inner displacements and each slab's far face, which DFT holds as they are. r²SCAN+rVV10 in our DFT code (PAW, 480 eV, dipole correction) relaxed up to 6 Å on each side of the interface, and the same atoms of each slab alone, for up to three pairs of endings. The values are those of the pair with the highest work of separation less the cost of its two cuts, which is the potential's less what the bare slabs gain in DFT. A bare slab of diamond, Si, Ge or SiC is then run again, as a single point, from alternating spins on its atoms that lack a fourth neighbour. If that lowers it by over 0.02 J/m², the joined cell is run from the same start. A cell that spin lowers by over 0.005 J/m², and leaves with a force of over 0.3 eV/Å, is relaxed again with it, and each cell's lowest state counts. That is done for the first pair of endings, and for any other that trails it by less than the first's bare slabs gain plus 0.15 J/m², and their ranking then counts each joined cell's gain too. Band edges are those of the unstrained bulk crystals in HSE06, plus any spin–orbit shift, lined up by the atoms' potentials in each slab's middle, and followed to the interface along any field there. The spin–orbit shifts of InSe are from r²SCAN in VASP. For InSe, VASP's first run ended with a residual of over 0.02 in its density, so the shifts are a second's, which left the kinetic energy's density unmixed.", "check_against_measurements": {"summary": "The valence offsets were compared with published measurements on 103 pairs, whatever face was measured, and the conduction offsets on 40, many of them derived from measured gaps. They were 0.91 and 0.93 eV off (root mean square). Half of the valence offsets were within 0.38 eV, but 19 missed by over 1 eV, and the worst by 3.9 eV. Sorted afterwards, those with a face that is said to be made neutral by a partly filled plane, or with a warning of a field, did no better than predicting no change, and those with a gap of over 6 eV were about 1.2 eV off. The work and the dipole are unchecked. About a fifth of the library was added after this comparison: most of its magnets, ordered alloys and semimetals, every crystal of over 24 atoms, and those with Pr, Nd or a noble gas.", "properties": {"valence offset": {"bar": "missed, with a mean error in a change of 0.92 eV, against a bar of 0.35 and 1.76 for predicting no change", "least_change_taken_as_resolved": "0.95 eV"}, "conduction offset": {"bar": "missed, with a mean error in a change of 0.70 eV, against a bar of 0.35 and 1.42 for predicting no change", "least_change_taken_as_resolved": "0.95 eV"}}}, "known_limit": "Our DFT code often warns that a k-mesh, which is shifted off Γ, lacks the crystal's symmetry. For 107 bulk crystals with that warning, the HSE06 gaps were within 0.1 eV of VASP's. Its effect on the slabs is untested.", "warnings": ["Nothing tests how far the two crystals would react in time, or whether this interface could be grown. Other faces, endings or oxygen contents can give very different values."], "caution": "Some of these results are doubtful; see the notes after them.", "substrate": {"formula": "C", "space_group": "Fd-3m", "lattice_lengths_A": [3.559, 3.559, 3.559], "face": "(110)", "cells_in_the_ending": 1, "outer_planes_before_relaxing": "C₂, C₂ at 1.3 Å, C₂ at 2.5 Å", "hse06_gap_eV": 5.3, "r2scan_rvv10_gap_without_spin_orbit_coupling_eV": 4.34, "spin_orbit_coupling_included": false, "bare_ionisation_energy_eV": 6.65, "bare_electron_affinity_eV": 1.35}, "film": {"formula": "InSe", "space_group": "P-6m2", "lattice_lengths_A": [4.026, 4.026, 16.891], "face": "(0001)", "cells_in_the_ending": 1, "outer_planes_before_relaxing": "Se, In at 1.3 Å", "on_the_relaxed_bare_face": "each element's outermost atom lies at a depth of 0.0 Å for Se and 1.2 Å for In", "note": "The lattice lengths are the unstrained crystal's, and the bare levels the strained film's.", "hse06_gap_eV": 1.11, "r2scan_rvv10_gap_without_spin_orbit_coupling_eV": 0.79, "spin_orbit_coupling_included": true, "bare_ionisation_energy_eV": 5.68, "bare_electron_affinity_eV": 4.57}, "fit": "5 cells of InSe(0001) on 8 of C(110), with [10-10] along [001], in 71.6 Å² and 272 atoms; the film is strained by +2.1% and +0.0% in the plane and −0.5% along its normal", "values": {"valence_offset_eV": 1.0, "conduction_offset_eV": -3.2, "work_of_separation_J_per_m2": 0.34, "shortest_distance_across_A": 3.34, "interface_dipole_eV": 0.03, "alignment": "straddling (type I), with the lower conduction edge in InSe and the higher valence edge in InSe"}, "standard_errors": {}, "definitions": {"valence_offset_eV": "The film's valence edge less the substrate's.", "conduction_offset_eV": "The film's conduction edge less the substrate's.", "work_of_separation_J_per_m2": "The energy to part the interface into two relaxed slabs, with the film still strained.", "shortest_distance_across_A": "The shortest distance between an atom of the substrate and one of the film.", "interface_dipole_eV": "How far joining raises the film's levels against the substrate's, from where a common vacuum level puts them."}, "search": ["the learned potential PET-MAD, with D3's dispersion, relaxed 32 placings, and has a work of separation of 0.30 J/m² for this one", "C ends, before relaxing and in one cell of its face, in C₂, C₂ at 1.3 Å, C₂ at 2.5 Å", "InSe ends, before relaxing and in one cell of its face, in Se, In at 1.3 Å", "the far face of C, away from the interface, is capped with hydrogen, which the count of atoms includes"], "other_endings": [], "bonding": "shortest distance across 3.34 Å (Se–C, the film's atom first); contacts within 1.17 times their covalent radii and 0.7 Å of both atoms' shortest: none", "structure": {"cell_A": [[0.0, 7.118, 0.0], [-10.066, -3.559, 0.0], [0.0, 0.0, 60.48]], "symbols": "C C C C C C C C C C C C C C C C C C C C C C H H C C C C C C C C C C C C C C C C C C C C C C H H C C C C C C C C C C C C C C C C C C C C C C H H C C C C C C C C C C C C C C C C C C C C C C H H C C C C C C C C C C C C C C C C C C C C C C H H C C C C C C C C C C C C C C C C C C C C C C H H C C C C C C C C C C C C C C C C C C C C C C H H C C C C C C C C C C C C C C C C C C C C C C H H Se In In Se Se In In Se Se In In Se Se In In Se Se In In Se Se In In Se Se In In Se Se In In Se Se In In Se Se In In Se Se In In Se Se In In Se Se In In Se Se In In Se Se In In Se Se In In Se Se In In Se Se In In Se Se In In Se Se In In Se", "substrate_atoms": 192, "positions_from_the_learned_potential_A": [[-6.29, 2.65, 7.83], [-7.55, 1.8, 7.83], [-7.55, 0.89, 9.06], [-6.29, 0.0, 9.06], [-6.29, 2.67, 10.32], [-7.55, 1.78, 10.32], [-7.55, 0.89, 11.57], [-6.29, -0.0, 11.57], [-6.29, 2.67, 12.83], [-7.55, 1.78, 12.83], [-7.55, 0.89, 14.09], [-6.29, -0.0, 14.09], [-6.29, 2.67, 15.35], [-7.55, 1.78, 15.35], [-7.55, 0.89, 16.6], [-6.29, -0.0, 16.6], [-6.29, 2.67, 17.85], [-7.55, 1.78, 17.86], [-7.55, 0.87, 19.15], [-6.29, 0.03, 19.15], [-6.29, 2.55, 20.22], [-7.55, 1.89, 20.22], [-6.29, 3.25, 6.92], [-7.55, 1.2, 6.92], [-6.29, -0.91, 7.83], [-7.55, -1.76, 7.83], [-7.55, 4.44, 9.06], [-6.29, 3.56, 9.06], [-6.29, -0.89, 10.32], [-7.55, -1.78, 10.32], [-7.55, 4.45, 11.57], [-6.29, 3.56, 11.57], [-6.29, -0.89, 12.83], [-7.55, -1.78, 12.83], [-7.55, 4.45, 14.09], [-6.29, 3.56, 14.09], [-6.29, -0.89, 15.35], [-7.55, -1.78, 15.35], [-7.55, 4.45, 16.6], [-6.29, 3.56, 16.6], [-6.29, -0.89, 17.86], [-7.54, -1.78, 17.86], [-7.55, 4.42, 19.15], [-6.29, 3.59, 19.15], [-6.29, -1.0, 20.21], [-7.55, -1.67, 20.22], [-6.29, -0.31, 6.92], [-7.55, -2.36, 6.92], [-3.77, 2.65, 7.83], [-5.03, 1.8, 7.83], [-5.03, 0.89, 9.06], [-3.78, 0.0, 9.06], [-3.78, 2.67, 10.32], [-5.03, 1.78, 10.32], [-5.03, 0.89, 11.57], [-3.77, -0.0, 11.57], [-3.77, 2.67, 12.83], [-5.03, 1.78, 12.83], [-5.03, 0.89, 14.09], [-3.77, -0.0, 14.09], [-3.77, 2.67, 15.35], [-5.03, 1.78, 15.35], [-5.03, 0.89, 16.6], [-3.77, -0.0, 16.6], [-3.78, 2.67, 17.86], [-5.03, 1.78, 17.86], [-5.03, 0.86, 19.15], [-3.77, 0.03, 19.15], [-3.77, 2.56, 20.22], [-5.03, 1.89, 20.22], [-3.78, 3.25, 6.92], [-5.03, 1.2, 6.92], [-3.77, -0.91, 7.83], [-5.03, -1.76, 7.83], [-5.03, 4.44, 9.06], [-3.78, 3.56, 9.06], [-3.78, -0.89, 10.32], [-5.03, 5.34, 10.32], [-5.03, 4.45, 11.57], [-3.77, 3.56, 11.57], [-3.77, -0.89, 12.83], [-5.03, 5.34, 12.83], [-5.03, 4.45, 14.09], [-3.77, 3.56, 14.09], [-3.77, -0.89, 15.35], [-5.03, 5.34, 15.35], [-5.03, 4.45, 16.6], [-3.77, 3.56, 16.6], [-3.78, -0.89, 17.86], [-5.04, -1.77, 17.86], [-5.03, 4.42, 19.15], [-3.77, 3.59, 19.15], [-3.77, -1.0, 20.21], [-5.03, -1.66, 20.22], [-3.78, -0.31, 6.92], [-5.03, 4.76, 6.92], [-1.26, 2.65, 7.83], [-2.52, 1.8, 7.83], [-2.52, 0.89, 9.06], [-1.26, 0.0, 9.06], [-1.26, 2.67, 10.32], [-2.52, 1.78, 10.32], [-2.52, 0.89, 11.57], [-1.26, 0.0, 11.57], [-1.26, 2.67, 12.83], [-2.52, 1.78, 12.83], [-2.52, 0.89, 14.09], [-1.26, 0.0, 14.09], [-1.26, 2.67, 15.35], [-2.52, 1.78, 15.35], [-2.52, 0.89, 16.6], [-1.26, 0.0, 16.6], [-1.26, 2.67, 17.86], [-2.52, 1.78, 17.86], [-2.51, 0.86, 19.15], [-1.26, 0.03, 19.15], [-1.26, 2.55, 20.21], [-2.51, 1.9, 20.21], [-1.26, 3.25, 6.92], [-2.52, 1.2, 6.92], [-1.26, 6.21, 7.83], [-2.52, 5.36, 7.83], [-2.52, 4.44, 9.06], [-1.26, 3.56, 9.06], [-1.26, 6.23, 10.32], [-2.52, 5.34, 10.32], [-2.52, 4.45, 11.57], [-1.26, 3.56, 11.57], [-1.26, 6.23, 12.83], [-2.52, 5.34, 12.83], [-2.52, 4.45, 14.09], [-1.26, 3.56, 14.09], [-1.26, 6.23, 15.35], [-2.52, 5.34, 15.35], [-2.52, 4.45, 16.6], [-1.26, 3.56, 16.6], [-1.25, 6.23, 17.86], [-2.52, 5.35, 17.86], [-2.52, 4.42, 19.15], [-1.26, 3.59, 19.15], [-1.26, 6.12, 20.22], [-2.52, 5.45, 20.22], [-1.26, -0.31, 6.92], [-2.52, 4.76, 6.92], [-8.81, -0.91, 7.83], [-0.0, 1.8, 7.83], [-0.0, 0.89, 9.06], [-8.81, 3.56, 9.06], [-8.81, -0.89, 10.32], [-10.07, -1.78, 10.32], [0.0, 0.89, 11.57], [-8.81, 3.56, 11.57], [-8.81, -0.89, 12.83], [0.0, 1.78, 12.83], [0.0, 0.89, 14.09], [-8.81, 3.56, 14.09], [-8.81, -0.89, 15.35], [0.0, 1.78, 15.35], [0.0, 0.89, 16.6], [-8.81, 3.56, 16.6], [-8.81, -0.9, 17.86], [-0.0, 1.78, 17.86], [-10.07, -2.7, 19.15], [-8.81, 3.59, 19.15], [-8.8, -1.0, 20.22], [-10.06, -1.66, 20.21], [-8.81, -0.31, 6.92], [-0.0, 1.2, 6.92], [-8.81, 2.65, 7.83], [-0.0, 5.36, 7.83], [-0.0, 4.44, 9.06], [-8.81, 0.0, 9.06], [-8.81, 2.67, 10.32], [-10.07, 1.78, 10.32], [0.0, 4.45, 11.57], [-8.81, -0.0, 11.57], [-8.81, 2.67, 12.83], [0.0, 5.34, 12.83], [0.0, 4.45, 14.09], [-8.81, -0.0, 14.09], [-8.81, 2.67, 15.35], [0.0, 5.34, 15.35], [0.0, 4.45, 16.6], [-8.81, -0.0, 16.6], [-8.81, 2.66, 17.86], [-0.0, 5.34, 17.86], [-10.06, 0.86, 19.15], [-8.81, 0.03, 19.15], [-8.81, 2.55, 20.21], [-0.0, 5.45, 20.21], [-8.81, 3.25, 6.92], [-0.0, 4.76, 6.92], [-9.05, -0.85, 53.56], [-9.05, 1.51, 52.31], [-9.06, 1.5, 49.52], [-9.06, -0.86, 48.27], [-1.01, 3.9, 45.15], [-9.06, -0.86, 43.91], [-9.06, -0.86, 41.12], [-1.01, 3.9, 39.87], [-9.06, -0.86, 36.75], [-9.06, 1.5, 35.51], [-9.06, 1.5, 32.72], [-9.06, -0.86, 31.47], [-1.01, 3.9, 28.35], [-9.06, -0.87, 27.11], [-9.05, -0.86, 24.29], [-1.0, 3.9, 23.06], [-3.01, 2.71, 53.56], [-3.01, 5.07, 52.31], [-3.02, 5.06, 49.52], [-3.02, 2.7, 48.27], [-5.03, 3.9, 45.15], [-3.02, 2.69, 43.91], [-3.02, 2.7, 41.12], [-5.03, 3.9, 39.87], [-3.02, 2.7, 36.75], [-3.02, 5.06, 35.51], [-3.02, 5.06, 32.72], [-3.02, 2.7, 31.47], [-5.03, 3.9, 28.35], [-3.02, 2.7, 27.11], [-3.02, 2.71, 24.31], [-5.02, 3.94, 23.09], [-1.0, 6.27, 53.56], [-1.0, 1.51, 52.31], [-1.01, 1.5, 49.52], [-1.01, 6.26, 48.27], [-3.02, 0.34, 45.15], [-1.01, 6.25, 43.91], [-1.01, 6.25, 41.12], [-3.02, 0.34, 39.87], [-1.01, 6.26, 36.75], [-1.01, 1.5, 35.51], [-1.01, 1.5, 32.72], [-1.01, 6.26, 31.47], [-3.02, 0.34, 28.35], [-1.0, 6.25, 27.1], [-1.0, 6.26, 24.3], [-3.02, 0.36, 23.08], [-7.04, 2.71, 53.56], [-7.04, -2.05, 52.31], [-7.05, -2.06, 49.52], [-7.05, 2.7, 48.27], [-9.06, 3.9, 45.15], [-7.05, 2.69, 43.91], [-7.05, 2.7, 41.12], [-9.06, 3.9, 39.87], [-7.05, 2.7, 36.75], [-7.05, -2.06, 35.51], [-7.05, -2.06, 32.72], [-7.05, 2.7, 31.47], [-9.06, 3.9, 28.35], [-7.05, 2.69, 27.11], [-7.04, 2.71, 24.31], [-9.06, 3.89, 23.07], [-5.03, -0.85, 53.56], [-5.03, 1.51, 52.31], [-5.03, 1.5, 49.52], [-5.03, -0.86, 48.27], [-7.05, 0.34, 45.15], [-5.03, -0.86, 43.91], [-5.03, -0.86, 41.12], [-7.05, 0.34, 39.87], [-5.03, -0.86, 36.75], [-5.03, 1.5, 35.51], [-5.03, 1.5, 32.72], [-5.03, -0.86, 31.47], [-7.05, 0.34, 28.35], [-5.03, -0.86, 27.12], [-5.02, -0.84, 24.32], [-7.04, 0.36, 23.08]], "relaxed_positions_A": [[-6.29, 2.65, 7.83], [-7.55, 1.8, 7.83], [-7.55, 0.89, 9.06], [-6.29, 0.0, 9.06], [-6.29, 2.67, 10.32], [-7.55, 1.78, 10.32], [-7.55, 0.89, 11.57], [-6.29, 0.0, 11.57], [-6.29, 2.67, 12.83], [-7.55, 1.78, 12.83], [-7.55, 0.89, 14.09], [-6.29, 0.0, 14.09], [-6.29, 2.67, 15.35], [-7.55, 1.78, 15.35], [-7.55, 0.89, 16.6], [-6.29, 0.0, 16.6], [-6.3, 2.67, 17.86], [-7.55, 1.78, 17.86], [-7.55, 0.87, 19.15], [-6.29, 0.03, 19.14], [-6.29, 2.58, 20.25], [-7.55, 1.88, 20.25], [-6.29, 3.25, 6.92], [-7.55, 1.2, 6.92], [-6.29, -0.91, 7.83], [-7.55, -1.76, 7.83], [-7.55, 4.44, 9.06], [-6.29, 3.56, 9.06], [-6.29, -0.89, 10.32], [-7.55, -1.78, 10.32], [-7.55, 4.45, 11.57], [-6.29, 3.56, 11.57], [-6.29, -0.89, 12.83], [-7.55, -1.78, 12.83], [-7.55, 4.45, 14.09], [-6.29, 3.56, 14.09], [-6.29, -0.89, 15.35], [-7.55, -1.78, 15.35], [-7.55, 4.45, 16.6], [-6.29, 3.56, 16.6], [-6.3, -0.89, 17.86], [-7.55, -1.78, 17.86], [-7.55, 4.42, 19.15], [-6.29, 3.59, 19.14], [-6.29, -0.98, 20.25], [-7.55, -1.69, 20.25], [-6.29, -0.31, 6.92], [-7.55, -2.36, 6.92], [-3.77, 2.65, 7.83], [-5.03, 1.8, 7.83], [-5.03, 0.89, 9.06], [-3.78, 0.0, 9.06], [-3.78, 2.67, 10.32], [-5.03, 1.78, 10.32], [-5.03, 0.89, 11.57], [-3.77, 0.0, 11.57], [-3.77, 2.67, 12.83], [-5.03, 1.78, 12.83], [-5.03, 0.89, 14.09], [-3.77, 0.0, 14.09], [-3.77, 2.67, 15.35], [-5.03, 1.78, 15.35], [-5.03, 0.89, 16.6], [-3.77, 0.0, 16.6], [-3.78, 2.67, 17.86], [-5.04, 1.78, 17.86], [-5.03, 0.86, 19.14], [-3.77, 0.02, 19.14], [-3.78, 2.58, 20.25], [-5.03, 1.87, 20.25], [-3.78, 3.25, 6.92], [-5.03, 1.2, 6.92], [-3.77, -0.91, 7.83], [-5.03, -1.76, 7.83], [-5.03, 4.44, 9.06], [-3.78, 3.56, 9.06], [-3.78, -0.89, 10.32], [-5.03, 5.34, 10.32], [-5.03, 4.45, 11.57], [-3.77, 3.56, 11.57], [-3.77, -0.89, 12.83], [-5.03, 5.34, 12.83], [-5.03, 4.45, 14.09], [-3.77, 3.56, 14.09], [-3.77, -0.89, 15.35], [-5.03, 5.34, 15.35], [-5.03, 4.45, 16.6], [-3.77, 3.56, 16.6], [-3.78, -0.89, 17.86], [-5.04, -1.78, 17.86], [-5.03, 4.42, 19.15], [-3.78, 3.58, 19.14], [-3.77, -0.98, 20.25], [-5.03, -1.68, 20.25], [-3.78, -0.31, 6.92], [-5.03, 4.76, 6.92], [-1.26, 2.65, 7.83], [-2.52, 1.8, 7.83], [-2.52, 0.89, 9.06], [-1.26, 0.0, 9.06], [-1.26, 2.67, 10.32], [-2.52, 1.78, 10.32], [-2.52, 0.89, 11.57], [-1.26, 0.0, 11.57], [-1.26, 2.67, 12.83], [-2.52, 1.78, 12.83], [-2.52, 0.89, 14.09], [-1.26, 0.0, 14.09], [-1.26, 2.67, 15.35], [-2.52, 1.78, 15.35], [-2.52, 0.89, 16.6], [-1.26, 0.0, 16.6], [-1.26, 2.67, 17.86], [-2.52, 1.78, 17.86], [-2.52, 0.86, 19.14], [-1.26, 0.03, 19.15], [-1.26, 2.58, 20.24], [-2.52, 1.87, 20.24], [-1.26, 3.25, 6.92], [-2.52, 1.2, 6.92], [-1.26, 6.21, 7.83], [-2.52, 5.36, 7.83], [-2.52, 4.44, 9.06], [-1.26, 3.56, 9.06], [-1.26, 6.23, 10.32], [-2.52, 5.34, 10.32], [-2.52, 4.45, 11.57], [-1.26, 3.56, 11.57], [-1.26, 6.23, 12.83], [-2.52, 5.34, 12.83], [-2.52, 4.45, 14.09], [-1.26, 3.56, 14.09], [-1.26, 6.23, 15.35], [-2.52, 5.34, 15.35], [-2.52, 4.45, 16.6], [-1.26, 3.56, 16.6], [-1.26, 6.23, 17.86], [-2.51, 5.34, 17.86], [-2.52, 4.42, 19.14], [-1.26, 3.58, 19.14], [-1.26, 6.14, 20.25], [-2.52, 5.43, 20.25], [-1.26, -0.31, 6.92], [-2.52, 4.76, 6.92], [-8.81, -0.91, 7.83], [-0.0, 1.8, 7.83], [-0.0, 0.89, 9.06], [-8.81, 3.56, 9.06], [-8.81, -0.89, 10.32], [-10.07, -1.78, 10.32], [0.0, 0.89, 11.57], [-8.81, 3.56, 11.57], [-8.81, -0.89, 12.83], [0.0, 1.78, 12.83], [0.0, 0.89, 14.09], [-8.81, 3.56, 14.09], [-8.81, -0.89, 15.35], [0.0, 1.78, 15.35], [0.0, 0.89, 16.6], [-8.81, 3.56, 16.6], [-8.81, -0.89, 17.86], [0.0, 1.78, 17.86], [-10.07, -2.7, 19.15], [-8.81, 3.59, 19.15], [-8.81, -0.98, 20.25], [-10.07, -1.69, 20.25], [-8.81, -0.31, 6.92], [-0.0, 1.2, 6.92], [-8.81, 2.65, 7.83], [-0.0, 5.36, 7.83], [-0.0, 4.44, 9.06], [-8.81, 0.0, 9.06], [-8.81, 2.67, 10.32], [-10.07, 1.78, 10.32], [0.0, 4.45, 11.57], [-8.81, 0.0, 11.57], [-8.81, 2.67, 12.83], [0.0, 5.34, 12.83], [0.0, 4.45, 14.09], [-8.81, 0.0, 14.09], [-8.81, 2.67, 15.35], [0.0, 5.34, 15.35], [0.0, 4.45, 16.6], [-8.81, 0.0, 16.6], [-8.81, 2.67, 17.86], [0.0, 5.34, 17.86], [-10.07, 0.86, 19.14], [-8.81, 0.03, 19.15], [-8.81, 2.58, 20.25], [0.0, 5.43, 20.25], [-8.81, 3.25, 6.92], [-0.0, 4.76, 6.92], [-9.04, -0.74, 53.74], [-9.04, 1.62, 52.49], [-9.05, 1.61, 49.7], [-9.05, -0.74, 48.46], [-1.0, 4.01, 45.34], [-9.05, -0.75, 44.09], [-9.05, -0.75, 41.3], [-1.0, 4.01, 40.06], [-9.05, -0.74, 36.94], [-9.05, 1.61, 35.69], [-9.05, 1.61, 32.9], [-9.05, -0.74, 31.65], [-1.0, 4.01, 28.54], [-9.05, -0.75, 27.3], [-9.05, -0.76, 24.51], [-0.99, 4.01, 23.27], [-3.0, 2.82, 53.74], [-3.0, 5.18, 52.49], [-3.01, 5.17, 49.7], [-3.01, 2.82, 48.46], [-5.02, 4.01, 45.34], [-3.01, 2.81, 44.09], [-3.01, 2.81, 41.3], [-5.02, 4.01, 40.06], [-3.01, 2.82, 36.94], [-3.01, 5.17, 35.69], [-3.01, 5.17, 32.9], [-3.01, 2.82, 31.65], [-5.02, 4.01, 28.54], [-3.01, 2.81, 27.3], [-3.01, 2.81, 24.51], [-5.02, 4.01, 23.27], [-0.99, 6.38, 53.74], [-0.99, 1.62, 52.49], [-1.0, 1.61, 49.7], [-1.0, 6.38, 48.46], [-3.01, 0.45, 45.34], [-1.0, 6.37, 44.09], [-1.0, 6.37, 41.3], [-3.01, 0.45, 40.06], [-1.0, 6.37, 36.94], [-1.0, 1.61, 35.69], [-1.0, 1.61, 32.9], [-1.0, 6.38, 31.65], [-3.01, 0.45, 28.54], [-1.0, 6.37, 27.3], [-1.0, 6.36, 24.51], [-3.01, 0.45, 23.27], [-7.03, 2.82, 53.74], [-7.03, -1.94, 52.49], [-7.04, -1.94, 49.7], [-7.04, 2.82, 48.46], [-9.05, 4.01, 45.34], [-7.04, 2.81, 44.09], [-7.04, 2.81, 41.3], [-9.05, 4.01, 40.06], [-7.04, 2.82, 36.94], [-7.04, -1.94, 35.69], [-7.04, -1.94, 32.9], [-7.04, 2.82, 31.65], [-9.05, 4.01, 28.54], [-7.04, 2.81, 27.3], [-7.04, 2.81, 24.51], [-9.05, 4.01, 23.27], [-5.02, -0.74, 53.74], [-5.02, 1.62, 52.49], [-5.02, 1.61, 49.7], [-5.02, -0.74, 48.46], [-7.04, 0.45, 45.34], [-5.02, -0.75, 44.09], [-5.02, -0.75, 41.3], [-7.04, 0.45, 40.06], [-5.02, -0.74, 36.94], [-5.02, 1.61, 35.69], [-5.02, 1.61, 32.9], [-5.02, -0.74, 31.65], [-7.04, 0.45, 28.54], [-5.02, -0.75, 27.3], [-5.02, -0.75, 24.51], [-7.04, 0.45, 23.27]], "largest_force_eV_per_A": 0.218}, "spins_of_the_dangling_bonds": ["from a start with alternating spins, and in our DFT code's spheres, the 16 atoms with dangling bonds on C's joining face keep 0.26 µB, of both signs, when it's bare, and 0.25 µB, of both signs, in the joined cell", "spin on the dangling bonds of its joining face lowers C's bare slab by 0.34 J/m², once it's relaxed again", "starting the dangling bonds with spin lowers the joined cell by 0.30 J/m², once it's relaxed again"], "notes_on_the_results": {"warnings": ["Alone, the slab of C has states deep in its gap, as a face that isn't fully reconstructed does. Its bare levels, the dipole and the work may therefore be far from a real surface's, and so may the line-up where the crystals hardly bond.", "The dangling bonds' spins were started only in the collinear ways that the method names, on structures that were found without them. r²SCAN often favours magnetism too much, and the real face may have none."]}, "run_times": ["structure search with the learned potential PET-MAD and D3 (272 atoms): 1,484 s on 16 vCPUs (AMD EPYC).", "r²SCAN+rVV10 potentials and edges of a bulk crystal in our DFT code, 2 runs (2 to 8 atoms): 7 s each on 16 vCPUs (AMD EPYC).", "HSE06 band edges of a bulk crystal in our DFT code, 2 runs (2 to 8 atoms): 4 to 10 s each on 16 vCPUs (AMD EPYC).", "r²SCAN+rVV10 relaxation of a slab in our DFT code, 3 runs (80 to 272 atoms): 91 to 1,616 s each on 16 vCPUs (AMD EPYC).", "r²SCAN+rVV10 single point of a slab in our DFT code, 3 runs (80 to 272 atoms): 49 to 326 s each on 16 vCPUs (AMD EPYC).", "r²SCAN+rVV10 single point of a slab, from further starts of its spins, in our DFT code, 2 runs (192 atoms): 132 to 311 s each on 16 vCPUs (AMD EPYC, Intel Xeon).", "r²SCAN+rVV10 relaxation of a slab, from further starts of its spins, in our DFT code (192 atoms): 1,502 s on 16 vCPUs (AMD EPYC).", "r²SCAN+rVV10 single point of a slab, from further starts of its spins, in our DFT code, 2 runs (272 atoms): 454 to 645 s each on 60 vCPUs (Intel Xeon).", "r²SCAN+rVV10 relaxation of a slab, from further starts of its spins, in our DFT code, 2 runs (272 atoms): 2,416 to 3,784 s each on 60 vCPUs (Intel Xeon).", "HSE06 band edges of C, at listed points and over the zone, in our DFT code (2 atoms): 6 s on 16 vCPUs (AMD EPYC).", "HSE06 band edges of InSe, at listed points and over the zone, in our DFT code (8 atoms): 28 s on 16 vCPUs (Intel Xeon)."]}